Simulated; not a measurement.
{"formula": "Sr2HgO2At2", "space_group": "C2/m", "property": "orbital make-up of the electronic states", "method": {"name": "r²SCAN+rVV10, with Löwdin's projections of the states", "program": "our DFT code", "known_error": "In our tests on 61 crystals, our DFT code and VASP agreed within 0.05 eV on a centre and 1 point on a share nine times in ten, but another choice of orbitals often changes a share by 10 to 60% of itself, and typically moves a centre by 0.1 eV, or by 0.3 for an early metal's d and 0.7 for a metal's p."}, "notes": ["Our DFT code projects the states on free atoms' orbitals, made orthogonal by Löwdin's method, and our own script averages over energy, so counts and shares are approximate.", "A shell's centre is the mean energy of the middle 80% of its filled states, over all its element's atoms, and its marks are the means around their 10% and 90% points. Its count includes its share of the bonds, so a formally empty shell has one too.", "What a shell has below the lowest energy that is counted, as in the 2s bands of N, O and F, is left out, so its count can be short.", "Energies are from the valence-band top, and states are counted down to −12 eV, or −17 for Hg 5d. A shell may have gaps between its marks, so its centre is a mean and needn't be a level. Weight in a distant band can pull a mark far out, and the centre too.", "The shares of the highest filled and the lowest empty state are means over any states that are degenerate with them. Those within 0.3 eV can differ, since a flatter band nearby can outweigh that state.", "The empty d shell of Sr is projected on for the shares, and not for the counts.", "The d shell of Sr is wide enough to take in part of the neighbours' states, so its weight in the filled states can be too high.", "These states are calculated without spin–orbit coupling, which would split At 6p and Hg 5d.", "The remaining notes are on the crystal's structure and ground state.", "Nearly all the compounds of At from which the hull is built are copies of like elements' compounds, so a missing competing phase is likelier than usual.", "Spin–orbit coupling, left out unless a result names it, is strong in At. In our r²SCAN tests it raised four astatides' formation energies by 0.2 eV per At atom, lowered KAtF₄'s by as much, and narrowed the astatides' gaps by up to 0.9 eV.", "The gap in r²SCAN+rVV10 is typically 20 to 30% too narrow, by our tests.", "With spin–orbit coupling a gap in r²SCAN+rVV10 is usually too narrow, so it needn't be nearer the real one than the gap without."], "caution": "Some of these results are doubtful; see the notes after them.", "values": {"filled_shells": {"Hg 5d": {"electrons_per_atom": 9.7, "centre_eV": -6.32, "lower_mark_eV": -6.8, "upper_mark_eV": -4.8}, "O 2p": {"electrons_per_atom": 5.3, "centre_eV": -2.18, "lower_mark_eV": -4.7, "upper_mark_eV": -1.1}, "At 6p": {"electrons_per_atom": 5.7, "centre_eV": -1.6, "lower_mark_eV": -3.2, "upper_mark_eV": -0.5}}, "shares_within_0.3_eV_of_the_valence_band_top_percent": {"At 6p": 85, "O 2p": 7, "Hg 5d": 3, "Sr 4d": 2, "the rest": 2}, "shares_within_0.3_eV_of_the_conduction_band_bottom_percent": {"O 2p": 18, "Hg 5d": 7, "At 6p": 4, "Sr 4d": 1, "the rest": 70}, "shares_of_the_highest_filled_state_percent": {"At 6p": 97, "Hg 5d": 1, "O 2p": 1, "Sr 4d": 1}, "shares_of_the_lowest_empty_state_percent": {"O 2p": 17, "Hg 5d": 8, "Sr 4d": 1, "At 6p": 1, "the rest": 73}}, "structure": {"cell": {"a": 12.215, "b": 4.249, "c": 8.741, "beta": 123.48}, "sites": [["Sr", "4i", 0.2023, 0, 0.7942], ["Hg", "2a", 0, 0, 0], ["O", "4i", 0.1871, 0, 0.0644], ["At", "4i", 0.4221, 0, 0.6396]], "relaxed_in": "r²SCAN+rVV10", "starting_structure": "a guess, made by putting other elements into another crystal's structure, with its cell estimated from like compounds, by learned potentials and a fit to DFT's volumes"}, "ground_state": {"method": "r²SCAN+rVV10", "program": "our DFT code", "energy_above_hull_meV_per_atom": 0, "magnetic_order": "none"}, "notes_on_the_results": {"notes": ["The rest of the states lies in shells that aren't named, such as most elements' outer s, or in no orbital, as between the atoms. At the conduction-band bottom it is so large that the named shells are a poor description. Most metals' empty p shells aren't projected on, so their neighbours' counts and shares take in part of that weight."]}, "run_times": {"this_property": ["Our DFT code, r²SCAN+rVV10 single point with density of states, 2 runs (7 atoms, 7×7×7 k-mesh, 15×15×15 k-mesh for the density of states): 1.8 to 2.0 min each on 16 vCPUs (Intel Xeon).", "Of these, the runs added for the analysis of the shells (methods run: r²SCAN+rVV10) used 32 vCPU-minutes.", "Of these, the runs added for the analysis of the band edges (methods run: r²SCAN+rVV10) used 29 vCPU-minutes.", "A calculation may also rest on runs that weren't added for it."]}}